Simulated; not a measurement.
{"formula": "RaCdF4", "space_group": "Cmc2_1", "property": "Bader charges", "method": {"name": "r²SCAN, with Bader's analysis of the density", "program": "our DFT code", "known_error": "In our tests on over 100 crystals, our DFT code's and VASP's mean charges of an element differed by 0.01 e in the median, and by about 0.3 e at most, in perchlorates, where our DFT code's match a calculation with all the electrons."}, "notes": ["A Bader charge is not an oxidation state: in a salt it's usually smaller, and in an alloy it also counts how the atoms share the space.", "Our own script averages the atoms' charges, and gives any maximum of the density on a bond between two like atoms of a non-metal or metalloid to those atoms.", "The values leave out spin–orbit coupling.", "The remaining notes are on the crystal's structure and ground state.", "Nearly all the compounds of Ra from which the hull is built are copies of like elements' compounds, so a missing competing phase is likelier than usual.", "The gap of a halide in r²SCAN is typically 25 to 35% too narrow, by our tests."], "values": {"mean_charges_e": {"Ra": 1.78, "Cd": 1.48, "F": -0.82}, "mean_basin_volumes_Å3": {"Ra": 28.4, "Cd": 14.6, "F": 16.0}}, "structure": {"cell": {"a": 4.456, "b": 15.838, "c": 6.067}, "sites": [["Ra", "4a", 0, 0.1599, 0], ["Cd", "4a", 0, 0.4151, 0.0428], ["F", "4a", 0, 0.0848, 0.5571], ["F", "4a", 0, 0.2984, 0.2521], ["F", "4a", 0, 0.3241, 0.769], ["F", "4a", 0, 0.4584, 0.4021]], "relaxed_in": "r²SCAN", "starting_structure": "a guess, made by putting other elements into another crystal's structure, with its cell estimated from like compounds, by learned potentials and a fit to DFT's volumes"}, "ground_state": {"method": "r²SCAN", "program": "our DFT code", "energy_above_hull_meV_per_atom": 17, "magnetic_order": "none"}, "run_times": {"this_property": ["Our DFT code, r²SCAN single point with Bader charges (12 atoms, 162 k-points): 58 s on 4 vCPUs (Intel Xeon)."]}}